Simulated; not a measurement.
{"formula": "MgNi4Al3", "space_group": "P4/mmm", "property": "Bader charges", "method": {"name": "r²SCAN, with Bader's analysis of the density", "program": "our DFT code", "known_error": "In our tests on over 100 crystals, our DFT code's and VASP's mean charges of an element differed by 0.01 e in the median, and by about 0.3 e at most, in perchlorates, where our DFT code's match a calculation with all the electrons."}, "notes": ["A Bader charge is not an oxidation state: in a salt it's usually smaller, and in an alloy it also counts how the atoms share the space.", "Our own script averages the atoms' charges, and gives any maximum of the density on a bond between two like atoms of a non-metal or metalloid to those atoms.", "Electrons between the atoms, as in an electride, count as an atom's unless the density has a maximum there."], "values": {"mean_charges_e": {"Mg": 1.56, "Ni": -1.81, "Al": 1.89}, "mean_basin_volumes_Å3": {"Mg": 5.5, "Ni": 18.9, "Al": 5.8}}, "structure": {"cell": {"a": 2.876, "c": 11.869}, "sites": [["Mg", "1a", 0, 0, 0], ["Ni", "2h", 0.5, 0.5, 0.1471], ["Ni", "2h", 0.5, 0.5, 0.3822], ["Al", "1b", 0, 0, 0.5], ["Al", "2g", 0, 0, 0.2591]], "relaxed_in": "r²SCAN", "starting_structure": "a guess, made by putting other elements into another crystal's structure, and relaxing or resizing it with learned potentials"}, "ground_state": {"method": "r²SCAN", "program": "our DFT code", "energy_above_hull_meV_per_atom": 3, "magnetic_order": "none"}, "run_times": {"this_property": ["Our DFT code, r²SCAN single point with Bader charges (8 atoms, 864 k-points): 22 s on 4 vCPUs (AMD EPYC)."]}}